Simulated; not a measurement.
{"property": "how strain changes a point defect's energies", "host": "diamond", "formula": "C", "defect": "B on a site of C paired with Si on a site of C", "symbol": "B_C–Si_C", "method": "Plane-wave PAW DFT, in a supercell of 256 sites with one k-point away from Γ, Gaussian smearing of 0.01 eV and no symmetry, at 0 K and without vibrations, dispersion or spin–orbit coupling. Each charge starts from its own lowest site, structure and spin, which a search of many sites, rebonded shapes and random moves had found in r²SCAN and HSE06, without strain and with an older build. HSE06 relaxed the atoms to 0.005 eV/Å without strain, and to 0.01 at each strain of the series. DD-r²SCAN and r²SCAN each moved the atoms again, without strain. Each method has its own lattice and elastic constants, and its cutoff's middle is 390 eV in HSE06, 450 eV in DD-r²SCAN and 450 eV in r²SCAN. DD-r²SCAN is a dielectric-dependent global hybrid on r²SCAN, whose 17.3% of exact exchange is the inverse of r²SCAN's optical permittivity. G₀W₀ gives only the slope of the host's gap, on r²SCAN's orbitals and lattice and among 6×6×6 k-points. Each relaxed cell was searched for lower electronic states, with an open shell's net spin held. A strained one starts from the unstrained structure and magnetic order, so another form may come lower under strain. Dipoles come from the stress less the perfect supercell's, averaged over the defect's own symmetry. Charged formation energies have Kumagai and Oba's correction, with r²SCAN's static permittivity and its slope in the strain. Their dipoles take the band edge's own slope, in place of the program's estimated offset.", "known_error": "Against measurements, and as a share of their mean size, HSE06 missed the volumes of 12 dopants in Si, Ge, GaAs and diamond by 20% on average, the pressure shifts of 16 levels in Si, Ge, GaAs and InP by 19%, and the traceless dipoles of 6 defects in Si and diamond by 26%, with every clear sign right. Most of those levels' shifts are largely the band's own. No other host was checked, and so no oxide or nitride.", "definitions": "Strain and stress are positive in tension. The conventional cell's a lies along x and its b in the plane of x and y, and tensors are listed as xx, yy, zz, yz, xz and xy. The elastic dipole is minus the formation energy's slope in the strain, with the atoms' chemical potentials fixed. The relaxation volume is that energy's slope in the pressure, where 1 Å³ is 6.24 meV/GPa. It's the crystal's change of volume at a fixed number of sites. An atom's listed neighbours are only its nearest, and may leave out bonds that are over about a tenth longer. A charged defect's values depend on where its electrons go, and have the Fermi level tied to the valence band's top unless they name the conduction band. Where a strain splits either edge, dipoles and slopes take its mean, while the series takes the highest valence state and the lowest conduction one. Under biaxial strain the crystal is a film on the named plane with a free face, and under uniaxial stress a bar along the named direction with free sides, both by linear elasticity. Slopes are for the printed orientation under each equivalent plane or direction. The series takes at each sign the one that lowers the energy most, as if the defect could turn. Each charge is oriented and turned by itself, so the difference of two charges' printed slopes needn't be a level's.", "notes": ["At the charge -1: In the search this pair lay above its separated parts at every Fermi level, so it isn't bound, and would last only while they can't move."], "host_crystal": {"space_group": "Fd-3m", "a_b_c_Å": {"HSE06": [3.545, 3.545, 3.545], "DD-r²SCAN": [3.546, 3.546, 3.546], "r²SCAN": [3.56, 3.56, 3.56]}, "volume_per_atom_Å3": {"HSE06": 5.57, "DD-r²SCAN": 5.57, "r²SCAN": 5.64}, "bulk_modulus_GPa": {"HSE06": 471, "DD-r²SCAN": 471, "r²SCAN": 451}, "elastic_constants_in_HSE06_GPa": {"C11": 1138, "C12": 137, "C44": 609}, "band_gap_eV": {"HSE06": 5.33, "DD-r²SCAN": 5.62, "r²SCAN": 4.36}, "gap_under_pressure_meV_per_GPa": {"HSE06": 5.3, "DD-r²SCAN": 5.4, "r²SCAN": 5.1, "G₀W₀": 6.2}, "dipole_to_add_per_unit_charge_for_the_conduction_band_in_HSE06_eV": [2.5, 2.5, 2.5, 0.0, 0.0, 0.0]}, "states": [{"charge": 1, "net_spin_μB": 0, "structure_in_HSE06": {"point_group_within_0.04_Å": "3m", "in_words": "One Si has 3 C at 1.73 Å and 1 B at 1.92 Å, and lies on a site of C, which in the perfect crystal has 4 neighbours at a mean 1.53 Å. One B has 3 C at 1.52 Å and 1 Si at 1.92 Å, and lies 0.44 Å from a site of C, which in the perfect crystal has 4 neighbours at a mean 1.53 Å.", "nearest_atoms_Å": ["Si 0.55 -0.55 -0.55", "B -0.55 0.55 0.55", "C -1.21 1.21 -0.66", "C -1.21 -0.66 1.21", "C 0.66 1.21 1.21", "C -0.44 -1.55 -1.55", "C 1.55 0.44 -1.55", "C 1.55 -1.55 0.44"]}, "Bader_charges_and_volumes_in_HSE06": "Si +2.90 e and 3.5 Å³; B +1.55 e and 2.9 Å³", "elastic_dipole_eV": {"HSE06": [29.1, 29.1, 29.1, -6.1, 6.1, 6.1], "DD-r²SCAN": [29.4, 29.4, 29.4, -6.0, 6.0, 6.0], "r²SCAN": [29.0, 29.0, 29.0, -5.5, 5.5, 5.5]}, "relaxation_volume_Å3": {"HSE06": 9.9, "DD-r²SCAN": 10.0, "r²SCAN": 10.3}, "relaxation_volume_with_the_Fermi_level_at_the_conduction_band_Å3": {"HSE06": 10.7, "DD-r²SCAN": 10.9, "r²SCAN": 11.1}, "slopes_of_the_formation_energy": {"meV_per_%_of_biaxial_strain": {"(0 0 1), (0 1 0), (1 0 0)": {"HSE06": -511, "DD-r²SCAN": -524, "r²SCAN": -518}}, "meV_per_%_of_strain_under_uniaxial_stress": {"[1 1 0], [1 0 1], [0 1 -1]": {"HSE06": -315, "DD-r²SCAN": -319, "r²SCAN": -312}, "[1 -1 0], [1 0 -1], [0 1 1]": {"HSE06": -191, "DD-r²SCAN": -199, "r²SCAN": -200}}}}, {"charge": 0, "net_spin_μB": 1, "structure_in_HSE06": {"point_group_within_0.04_Å": "3m", "in_words": "One Si has 3 C at 1.73 Å and 1 B at 1.83 Å, and lies on a site of C, which in the perfect crystal has 4 neighbours at a mean 1.53 Å. One B has 3 C at 1.54 Å and 1 Si at 1.83 Å, and lies 0.31 Å from a site of C, which in the perfect crystal has 4 neighbours at a mean 1.53 Å. The largest moments, in μB, are 0.23 on B and 0.20 on Si.", "nearest_atoms_Å": ["Si -0.53 0.53 -0.53", "B 0.53 -0.53 0.53", "C 1.28 -1.28 -0.59", "C -0.59 -1.28 1.28", "C 1.28 0.59 1.28", "C 0.47 1.52 -1.52", "C -1.52 -0.47 -1.52", "C -1.52 1.52 0.47"]}, "Bader_charges_and_volumes_in_HSE06": "Si +2.89 e and 3.4 Å³; B +1.12 e and 3.8 Å³", "elastic_dipole_eV": {"HSE06": [30.1, 30.1, 30.1, 3.7, -3.7, 3.7], "DD-r²SCAN": [30.3, 30.3, 30.3, 3.7, -3.7, 3.7], "r²SCAN": [29.5, 29.5, 29.5, 3.5, -3.5, 3.5]}, "relaxation_volume_Å3": {"HSE06": 10.2, "DD-r²SCAN": 10.3, "r²SCAN": 10.5}, "slopes_of_the_formation_energy": {"meV_per_%_of_biaxial_strain": {"(0 0 1), (0 1 0), (1 0 0)": {"HSE06": -529, "DD-r²SCAN": -539, "r²SCAN": -527}}, "meV_per_%_of_strain_under_uniaxial_stress": {"[1 1 0], [1 0 -1], [0 1 1]": {"HSE06": -300, "DD-r²SCAN": -305, "r²SCAN": -295}, "[1 -1 0], [1 0 1], [0 1 -1]": {"HSE06": -224, "DD-r²SCAN": -229, "r²SCAN": -225}}}}, {"charge": -1, "net_spin_μB": 0, "structure_in_HSE06": {"point_group_within_0.04_Å": "3m", "in_words": "One Si has 3 C at 1.73 Å and 1 B at 1.75 Å, and lies on a site of C, which in the perfect crystal has 4 neighbours at a mean 1.53 Å. One B has 3 C at 1.55 Å and 1 Si at 1.75 Å, and lies 0.22 Å from a site of C, which in the perfect crystal has 4 neighbours at a mean 1.53 Å.", "nearest_atoms_Å": ["Si -0.50 0.50 -0.50", "B 0.50 -0.50 0.50", "C 1.32 -1.32 -0.53", "C -0.53 -1.32 1.32", "C 1.32 0.53 1.32", "C 0.47 1.51 -1.51", "C -1.51 -0.47 -1.51", "C -1.51 1.51 0.47"]}, "Bader_charges_and_volumes_in_HSE06": "Si +2.92 e and 3.2 Å³; B +0.66 e and 4.6 Å³", "elastic_dipole_eV": {"HSE06": [31.2, 31.2, 31.2, -0.2, 0.2, -0.2], "DD-r²SCAN": [31.5, 31.5, 31.5, -0.2, 0.2, -0.2], "r²SCAN": [30.5, 30.5, 30.5, -0.2, 0.2, -0.2]}, "relaxation_volume_Å3": {"HSE06": 10.6, "DD-r²SCAN": 10.7, "r²SCAN": 10.8}, "relaxation_volume_with_the_Fermi_level_at_the_conduction_band_Å3": {"HSE06": 9.8, "DD-r²SCAN": 9.8, "r²SCAN": 10.0}, "slopes_of_the_formation_energy": {"meV_per_%_of_biaxial_strain": {"(0 0 1), (0 1 0), (1 0 0)": {"HSE06": -549, "DD-r²SCAN": -560, "r²SCAN": -545}}, "meV_per_%_of_strain_under_uniaxial_stress": {"[1 1 0], [1 0 -1], [0 1 1]": {"HSE06": -270, "DD-r²SCAN": -275, "r²SCAN": -267}, "[1 -1 0], [1 0 1], [0 1 -1]": {"HSE06": -274, "DD-r²SCAN": -279, "r²SCAN": -271}}}}], "levels": [{"transition": "(+1/0)", "notes": ["In r²SCAN it lies outside the gap."], "above_the_valence_band_eV": {"HSE06": 0.31, "DD-r²SCAN": 0.36, "r²SCAN": -0.08}, "growth_of_its_distance_from_the_valence_band_meV_per_GPa": {"HSE06": 2, "DD-r²SCAN": 2, "r²SCAN": 1}, "growth_of_its_distance_from_the_conduction_band_meV_per_GPa": {"HSE06": 3, "DD-r²SCAN": 4, "r²SCAN": 4}}, {"transition": "(0/-1)", "above_the_valence_band_eV": {"HSE06": 1.52, "DD-r²SCAN": 1.66, "r²SCAN": 1.09}, "growth_of_its_distance_from_the_valence_band_meV_per_GPa": {"HSE06": 2, "DD-r²SCAN": 2, "r²SCAN": 2}, "growth_of_its_distance_from_the_conduction_band_meV_per_GPa": {"HSE06": 3, "DD-r²SCAN": 3, "r²SCAN": 3}}], "agreement_of_the_methods": "Each of the defect's volumes and slopes has 3 methods. Of the 15 that aren't close to zero, they agree on every sign, and their range is a median 3% of the largest size. They agree on the order of the charges' volumes.", "series_in_HSE06": {"hydrostatic_pressure": {"volume_change_%": [-1.5, 0.0, 1.5], "pressure_GPa": [7.27, 0.0, -6.85], "band_gap_eV": [5.365, 5.327, 5.29], "charge_+1": {"change_in_formation_energy_meV": [439, 0, -432], "the_same_at_the_conduction_band_meV": [477, 0, -469], "mean_distance_from_Si_to_its_3_nearest_C_Å": [1.721, 1.727, 1.733], "mean_distance_from_B_to_its_3_nearest_C_Å": [1.517, 1.525, 1.532]}, "charge_0": {"change_in_formation_energy_meV": [456, 0, -447], "mean_distance_from_Si_to_its_3_nearest_C_Å": [1.718, 1.725, 1.731], "mean_distance_from_B_to_its_3_nearest_C_Å": [1.53, 1.538, 1.545]}, "charge_-1": {"change_in_formation_energy_meV": [473, 0, -465], "mean_distance_from_Si_to_its_3_nearest_C_Å": [1.721, 1.728, 1.736], "mean_distance_from_B_to_its_3_nearest_C_Å": [1.539, 1.547, 1.555]}, "(+1/0)_above_the_valence_band_eV": [0.327, 0.31, 0.296], "(0/-1)_above_the_valence_band_eV": [1.54, 1.522, 1.505]}, "biaxial_strain_on_(0 0 1)_unless_another_is_named": {"strain_%": [-2.0, -1.0, 0.0, 1.0, 2.0], "stress_GPa": [-26.75, -12.89, 0.0, 11.97, 23.08], "volume_change_per_unit_strain": 1.76, "band_gap_eV": [5.068, 5.2, 5.327, 4.951, 4.59], "rise_of_the_valence_top_beyond_its_mean_slope_meV": [146, 69, 0, 130, 254], "what_spin–orbit_coupling_would_add_to_that_rise_meV": [0, 0, 0, -5, -5], "charge_+1": {"change_in_formation_energy_meV": [1106, 566, 0, -395, -817], "the_same_at_the_conduction_band_meV": [847, 439, 0, -771, -1554], "mean_distance_from_Si_to_its_3_nearest_C_Å": [1.714, 1.721, 1.727, 1.734, 1.742], "mean_distance_from_B_to_its_3_nearest_C_Å": [1.509, 1.516, 1.525, 1.533, 1.542]}, "charge_0": {"change_in_formation_energy_meV": [1044, 526, 0, -532, -1068], "mean_distance_from_Si_to_its_3_nearest_C_Å": [1.709, 1.717, 1.725, 1.733, 1.741], "mean_distance_from_B_to_its_3_nearest_C_Å": [1.52, 1.529, 1.538, 1.547, 1.556]}, "charge_-1": {"change_in_formation_energy_meV": [969, 484, 0, -676, -1339], "mean_distance_from_Si_to_its_3_nearest_C_Å": [1.711, 1.72, 1.728, 1.737, 1.746], "mean_distance_from_B_to_its_3_nearest_C_Å": [1.529, 1.538, 1.547, 1.556, 1.566]}, "(+1/0)_above_the_valence_band_eV": [0.248, 0.271, 0.31, 0.173, 0.059], "(0/-1)_above_the_valence_band_eV": [1.447, 1.481, 1.522, 1.378, 1.252]}, "uniaxial_stress_along_[1 1 0]_unless_another_is_named": {"strain_%": [-1.0, 0.0, 1.0], "stress_GPa": [-12.67, 0.0, 11.93], "volume_change_per_unit_strain": 0.87, "band_gap_eV": [5.246, 5.327, 5.129], "rise_of_the_valence_top_beyond_its_mean_slope_meV": [52, 0, 63], "what_spin–orbit_coupling_would_add_to_that_rise_meV": [-4, 0, -4], "charge_+1": {"direction": ["[1 -1 0]", null, "[1 1 0]"], "change_in_formation_energy_meV": [226, 0, -248], "the_same_at_the_conduction_band_meV": [145, 0, -446], "mean_distance_from_Si_to_its_3_nearest_C_Å": [1.725, 1.727, 1.732], "mean_distance_from_B_to_its_3_nearest_C_Å": [1.523, 1.525, 1.531]}, "charge_0": {"direction": ["[1 -1 0]", null, "[1 1 0]"], "change_in_formation_energy_meV": [218, 0, -297], "mean_distance_from_Si_to_its_3_nearest_C_Å": [1.722, 1.725, 1.73], "mean_distance_from_B_to_its_3_nearest_C_Å": [1.535, 1.538, 1.544]}, "charge_-1": {"direction": ["[1 1 0]", null, "[1 -1 0]"], "change_in_formation_energy_meV": [218, 0, -336], "mean_distance_from_Si_to_its_3_nearest_C_Å": [1.723, 1.728, 1.732], "mean_distance_from_B_to_its_3_nearest_C_Å": [1.541, 1.547, 1.55]}, "(+1/0)_above_the_valence_band_eV": [0.303, 0.31, 0.261], "(0/-1)_above_the_valence_band_eV": [1.523, 1.522, 1.484]}}, "run_times": ["HSE06 relaxation and search for lower states of the perfect supercell, in the DFT code (256 atoms): 571 s on 8 vCPUs (AMD EPYC).", "HSE06 relaxation and search for lower states, in the DFT code, 3 runs (256 atoms): 22 to 27 s each on one H100.", "HSE06 relaxations and searches for lower states under strain of the perfect supercell, in the DFT code, 2 runs (256 atoms): 35 to 40 s each on one H200.", "HSE06 relaxations and searches for lower states under strain of the perfect supercell, in the DFT code, 2 runs (256 atoms): 37 to 60 s each on one H100.", "HSE06 relaxations and searches for lower states under strain, in the DFT code, 3 runs (256 atoms): 141 to 145 s each on one H100.", "DD-r²SCAN relaxation and search for lower states of the perfect supercell, in the DFT code (256 atoms): 37 s on one H200.", "DD-r²SCAN relaxation and search for lower states, in the DFT code, 3 runs (256 atoms): 32 to 40 s each on one H100.", "r²SCAN relaxation and search for lower states of the perfect supercell, in the DFT code (256 atoms): 114 s on 8 vCPUs (AMD EPYC).", "r²SCAN relaxation and search for lower states, in the DFT code, 3 runs (256 atoms): 118 to 319 s each on 8 vCPUs (AMD EPYC)."]}